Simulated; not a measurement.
{"formula": "SrLa3Ni8", "space_group": "R3m", "property": "Bader charges", "method": {"name": "r²SCAN, with Bader's analysis of the density", "program": "our DFT code", "known_error": "In our tests on over 100 crystals, our DFT code's and VASP's mean charges of an element differed by 0.01 e in the median, and by about 0.3 e at most, in perchlorates, where our DFT code's match a calculation with all the electrons."}, "notes": ["A Bader charge is not an oxidation state: in a salt it's usually smaller, and in an alloy it also counts how the atoms share the space.", "Our own script averages the atoms' charges, and gives any maximum of the density on a bond between two like atoms of a non-metal or metalloid to those atoms.", "Electrons between the atoms, as in an electride, count as an atom's unless the density has a maximum there."], "structure": {"cell": {"a": 5.174, "c": 25.309}, "sites": [["Sr", "3a", 0, 0, 0], ["La", "3a", 0, 0, 0.1243], ["La", "3a", 0, 0, 0.5014], ["La", "3a", 0, 0, 0.6274], ["Ni", "3a", 0, 0, 0.3132], ["Ni", "3a", 0, 0, 0.8131], ["Ni", "9b", 0.166, 0.834, 0.3976], ["Ni", "9b", 0.1678, 0.8322, 0.8956]], "relaxed_in": "r²SCAN", "starting_structure": "a guess, made by putting other elements into a known structure and scaling its cell"}, "values": {"mean_charges_e": {"Sr": 1.14, "La": 1.14, "Ni": -0.57}, "mean_basin_volumes_Å3": {"Sr": 15.7, "La": 19.7, "Ni": 15.1}}, "ground_state": {"method": "r²SCAN", "program": "our DFT code", "energy_above_hull_meV_per_atom": 76, "magnetic_order": "none"}, "run_times": {"this_property": ["Our DFT code, r²SCAN single point with Bader charges (12 atoms, 500 k-points): 84 s on 4 vCPUs (Intel Xeon)."]}}